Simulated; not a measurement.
{"material": "Ia-3 Lu₂O₃(100) on P-42₁m BaSe₃(001)", "family": "junctions of semiconductors and insulators", "design": {"substrate": "BaSe3", "film": "Lu2O3", "fit": 1}, "method": "One abrupt interface between two stoichiometric slabs in vacuum, at 0 K, with the film strained to the substrate. Indices are on the axes of each space group's standard setting. Each crystal was relaxed beforehand in r²SCAN+rVV10 in VASP. The learned potential PET-MAD ranked its faces and endings, and with D3 chose the arrangement, and but for magnetic metals and some other magnets set the film's thinning and inner displacements and each slab's far face, which DFT holds as they are. r²SCAN+rVV10 in our DFT code (PAW, 480 eV, dipole correction) relaxed up to 6 Å on each side of the interface, and the same atoms of each slab alone, for up to three pairs of endings. The values are those of the pair with the highest work of separation less the cost of its two cuts, which is the potential's less what the bare slabs gain in DFT. Band edges are those of the unstrained bulk crystals in HSE06, plus any spin–orbit shift from r²SCAN in VASP, lined up by the atoms' potentials in each slab's middle, and followed to the interface along any field there.", "check_against_measurements": {"summary": "The valence offsets were compared with published measurements on 103 pairs, whatever face was measured, and the conduction offsets on 40, many of them derived from measured gaps. They were 0.91 and 0.93 eV off (root mean square). Half of the valence offsets were within 0.38 eV, but 19 missed by over 1 eV, and the worst by 3.9 eV. Sorted afterwards, those with a face that is said to be made neutral by a partly filled plane, or with a warning of a field, did no better than predicting no change, and those with a gap of over 6 eV were about 1.2 eV off. The work and the dipole are unchecked. About a fifth of the library was added after this comparison: most of its magnets, ordered alloys and semimetals, every crystal of over 24 atoms, and those with Pr, Nd or a noble gas.", "properties": {"valence offset": {"bar": "missed, with a mean error in a change of 0.92 eV, against a bar of 0.35 and 1.76 for predicting no change", "least_change_taken_as_resolved": "0.95 eV"}, "conduction offset": {"bar": "missed, with a mean error in a change of 0.70 eV, against a bar of 0.35 and 1.42 for predicting no change", "least_change_taken_as_resolved": "0.95 eV"}}}, "warnings": ["The 4f electrons of Lu are held in the core, as for a trivalent atom, by pslibrary's PAW files with an added f projector that was set by agreement with VASP.", "Only those faces of Lu₂O₃ that have small cells were tried, so it may have one of lower energy.", "Nothing tests how far the two crystals would react in time, or whether this interface could be grown. Other faces, endings or oxygen contents can give very different values."], "caution": "Some of these results are doubtful; see the notes after them.", "substrate": {"formula": "BaSe3", "space_group": "P-42_1m", "face": "(001)", "cells_in_the_ending": 1, "outer_planes_before_relaxing": "Se₂, Se at 1.3 Å, Ba₂ at 2.1 Å, Se at 2.8 Å (the cut goes through a plane of Se₄, and leaves it partly filled, with Se₂)", "on_the_relaxed_bare_face": "each element's outermost atom lies at a depth of 0.0 Å for Se and 1.9 Å for Ba", "hse06_gap_eV": 1.86, "r2scan_rvv10_gap_without_spin_orbit_coupling_eV": 1.33, "spin_orbit_coupling_included": true, "bare_ionisation_energy_eV": 6.43, "bare_electron_affinity_eV": 4.57}, "film": {"formula": "Lu2O3", "space_group": "Ia-3", "face": "(100)", "cells_in_the_ending": 1, "outer_planes_before_relaxing": "O₂, Lu₂ at 1.2 Å, Lu₂ at 1.6 Å, O₆ at 2.4 Å (the cut goes through a plane of O₈, and leaves it partly filled, with O₂)", "on_the_relaxed_bare_face": "each element's outermost atom lies at a depth of 0.0 Å for O and 1.1 Å for Lu", "note": "The lattice lengths are the unstrained crystal's, and the bare levels the strained film's.", "hse06_gap_eV": 5.72, "r2scan_rvv10_gap_without_spin_orbit_coupling_eV": 4.64, "spin_orbit_coupling_included": true, "bare_ionisation_energy_eV": 7.82, "bare_electron_affinity_eV": 2.1}, "fit": "1 cell of Lu₂O₃(100) on 2 of BaSe₃(001), with [010] along [110], in 106.8 Å² and 256 atoms; the film is strained by +0.9% and +0.9% in the plane and −0.9% along its normal", "values": {"valence_offset_eV": -1.74, "conduction_offset_eV": 2.12, "work_of_separation_J_per_m2": 0.82, "shortest_distance_across_A": 2.48, "interface_dipole_eV": -0.34, "alignment": "straddling (type I), with the lower conduction edge in BaSe₃ and the higher valence edge in BaSe₃"}, "standard_errors": {}, "definitions": {"valence_offset_eV": "The film's valence edge less the substrate's.", "conduction_offset_eV": "The film's conduction edge less the substrate's.", "work_of_separation_J_per_m2": "The energy to part the interface into two relaxed slabs, with the film still strained.", "shortest_distance_across_A": "The shortest distance between an atom of the substrate and one of the film.", "interface_dipole_eV": "How far joining raises the film's levels against the substrate's, from where a common vacuum level puts them."}, "search": ["the learned potential PET-MAD, with D3's dispersion, relaxed 32 placings of 2 pairs of endings, and has a work of separation of 0.88 J/m² for this one", "BaSe₃ ends, before relaxing and in one cell of its face, in Se₂, Se at 1.3 Å, Ba₂ at 2.1 Å, Se at 2.8 Å (the cut goes through a plane of Se₄, and leaves it partly filled, with Se₂)", "Lu₂O₃ ends, before relaxing and in one cell of its face, in O₂, Lu₂ at 1.2 Å, Lu₂ at 1.6 Å, O₆ at 2.4 Å (the cut goes through a plane of O₈, and leaves it partly filled, with O₂)"], "other_endings": ["in the same DFT with Lu₂O₃ ending in O, Lu₂ at 1.2 Å, Lu₂ at 1.6 Å, O₇ at 2.4 Å (the cut goes through a plane of O₈, and leaves it partly filled, with O), which ranks 0.09 J/m² behind: valence offset +0.02 eV, conduction offset +3.88 eV, dipole −0.52 eV and work of separation 0.80 J/m², with a bare ionisation energy of 5.89 eV for Lu₂O₃ and O–Ba nearest across (its joined cell's furthest atom, of Ba, moved 0.76 Å; less sure, for states deep in a bare slab's gap)"], "bonding": "shortest distance across 2.48 Å (O–Se, the film's atom first); contacts within 1.17 times their covalent radii and 0.7 Å of both atoms' shortest: O–Ba 1.9 per nm² at 2.49–2.69 Å, Lu–Se 3.7 per nm² at 3.00–3.16 Å", "structure": {"cell_A": [[7.308, 7.308, 0.0], [-7.308, 7.308, 0.0], [0.0, 0.0, 61.44]], "symbols": "Se Se Se Ba Ba Se Se Se Se Se Se Ba Ba Se Se Se Se Se Se Ba Ba Se Se Se Se Se Se Ba Ba Se Se Se Se Se Se Ba Ba Se Se Se Se Se Se Ba Ba Se Se Se Se Se Se Ba Ba Se Se Se Se Se Se Ba Ba Se Se Se Se Se Se Ba Ba Se Se Se Se Se Se Ba Ba Se Se Se Se Se Se Ba Ba Se Se Se Se Se Se Ba Ba Se Se Se O O Lu Lu Lu Lu O O O O O O O O O O Lu Lu Lu Lu Lu Lu Lu Lu O O O O O O O O O O O O Lu Lu Lu Lu Lu Lu Lu Lu O O O O O O O O O O O O Lu Lu Lu Lu Lu Lu Lu Lu O O O O O O O O O O O O Lu Lu Lu Lu Lu Lu Lu Lu O O O O O O O O O O O O Lu Lu Lu Lu Lu Lu Lu Lu O O O O O O O O O O O O Lu Lu Lu Lu Lu Lu Lu Lu O O O O O O O O O O O O Lu Lu Lu Lu Lu Lu Lu Lu O O O O O O O O O O Lu Lu Lu Lu O O", "substrate_atoms": 96, "positions_from_the_learned_potential_A": [[1.35, 5.03, 6.65], [-1.37, 9.6, 6.64], [-0.01, 3.66, 8.03], [-0.0, 0.02, 8.56], [3.65, 3.67, 8.56], [-3.65, 7.32, 9.41], [-5.09, 8.74, 10.65], [5.09, 5.88, 10.64], [1.41, 5.07, 10.81], [-1.42, 9.54, 10.81], [0.0, 3.65, 12.12], [0.0, 0.0, 12.84], [3.65, 3.65, 12.84], [-3.65, 7.31, 13.56], [-5.05, 8.7, 14.9], [5.05, 5.91, 14.9], [1.4, 5.05, 15.01], [-1.4, 9.56, 15.01], [0.0, 3.65, 16.34], [0.0, 0.0, 17.07], [3.65, 3.65, 17.07], [-3.65, 7.31, 17.79], [-5.05, 8.7, 19.13], [5.05, 5.91, 19.13], [1.4, 5.05, 19.24], [-1.4, 9.56, 19.24], [0.0, 3.65, 20.57], [0.0, 0.0, 21.3], [3.65, 3.65, 21.3], [-3.65, 7.31, 22.02], [-5.05, 8.7, 23.35], [5.05, 5.91, 23.35], [1.4, 5.05, 23.47], [-1.4, 9.56, 23.47], [0.0, 3.65, 24.8], [0.0, 0.0, 25.53], [3.65, 3.65, 25.53], [-3.64, 7.35, 26.19], [-5.11, 8.75, 27.45], [5.17, 5.96, 27.6], [1.42, 5.12, 27.66], [-1.44, 9.52, 27.64], [0.05, 3.74, 29.04], [-6.96, 7.47, 29.94], [3.68, 3.78, 29.6], [-3.66, 7.87, 30.53], [-4.94, 9.23, 32.05], [5.25, 5.71, 31.84], [1.35, 12.34, 6.65], [-1.37, 2.3, 6.64], [-0.01, 10.97, 8.03], [-0.0, 7.33, 8.56], [-3.66, 3.67, 8.56], [3.66, 7.32, 9.41], [2.22, 8.74, 10.65], [-2.22, 5.88, 10.64], [1.41, 12.38, 10.81], [-1.42, 2.24, 10.81], [-0.0, 10.96, 12.12], [0.0, 7.31, 12.84], [-3.65, 3.65, 12.84], [3.65, 7.31, 13.56], [2.26, 8.7, 14.9], [-2.26, 5.91, 14.9], [1.4, 12.36, 15.01], [-1.4, 2.26, 15.01], [-0.0, 10.96, 16.34], [0.0, 7.31, 17.07], [-3.65, 3.65, 17.07], [3.65, 7.31, 17.79], [2.26, 8.7, 19.13], [-2.26, 5.91, 19.13], [1.4, 12.36, 19.24], [-1.4, 2.26, 19.24], [-0.0, 10.96, 20.57], [0.0, 7.31, 21.3], [-3.65, 3.65, 21.3], [3.65, 7.31, 22.02], [2.26, 8.7, 23.35], [-2.26, 5.91, 23.35], [1.4, 12.36, 23.47], [-1.4, 2.26, 23.47], [-0.0, 10.96, 24.8], [0.0, 7.31, 25.53], [-3.65, 3.65, 25.53], [3.64, 7.28, 26.32], [2.24, 8.69, 27.64], [-2.34, 5.88, 27.55], [1.45, 12.33, 28.01], [-1.33, 2.17, 27.9], [-0.05, 10.82, 29.07], [-0.2, 7.24, 29.69], [3.67, 10.66, 30.12], [3.49, 6.87, 30.71], [1.7, 6.6, 32.29], [-2.51, 5.98, 31.52], [-5.43, 7.65, 54.8], [5.71, 7.52, 54.8], [4.18, 7.22, 53.57], [-3.9, 7.94, 53.57], [0.14, 7.58, 53.18], [0.14, 0.28, 53.68], [-1.97, 7.23, 52.81], [0.11, 12.91, 52.54], [0.18, 2.25, 52.54], [2.26, 7.94, 52.81], [-3.59, 9.72, 52.52], [3.87, 5.44, 52.52], [5.44, 7.64, 51.96], [-0.02, 9.24, 52.01], [-5.15, 7.52, 51.96], [0.31, 5.92, 52.01], [1.93, 2.24, 51.3], [-1.64, 12.91, 51.3], [1.91, 9.3, 51.11], [-1.62, 5.86, 51.11], [2.3, 5.93, 51.2], [-5.72, 5.72, 51.08], [-2.01, 9.23, 51.2], [-1.3, 2.13, 51.08], [-1.58, 11.02, 50.14], [3.93, 9.35, 50.18], [1.87, 4.14, 50.14], [-3.64, 5.81, 50.18], [1.68, 7.65, 49.84], [-1.39, 7.5, 49.84], [0.29, 1.77, 49.76], [-0.0, 13.39, 49.76], [-1.44, 4.06, 49.88], [3.97, 5.96, 49.68], [-3.68, 9.2, 49.68], [1.73, 11.1, 49.88], [-3.51, 3.93, 49.0], [3.8, 3.92, 48.93], [-0.11, 11.47, 48.61], [-3.29, 7.36, 48.61], [0.39, 3.69, 48.61], [3.58, 7.8, 48.61], [0.14, 0.27, 48.22], [0.14, 7.58, 48.26], [5.4, 7.42, 47.49], [-0.01, 5.52, 47.49], [0.3, 9.64, 47.49], [-5.1, 7.73, 47.49], [2.3, 3.84, 47.36], [-2.0, 11.32, 47.36], [3.73, 9.72, 47.36], [-3.43, 5.44, 47.36], [-1.76, 7.73, 47.02], [-0.0, 2.19, 47.02], [2.05, 7.42, 47.02], [0.3, 12.97, 47.02], [1.97, 9.4, 46.04], [-1.68, 5.75, 46.04], [1.97, 2.1, 46.05], [5.63, 5.75, 46.05], [-5.1, 6.0, 46.04], [1.74, 5.51, 46.05], [5.39, 9.16, 46.04], [-1.45, 9.65, 46.05], [-1.6, 3.77, 45.07], [-3.36, 9.32, 45.07], [1.89, 11.39, 45.07], [3.65, 5.84, 45.07], [-5.66, 7.66, 44.73], [5.95, 7.49, 44.73], [0.22, 9.09, 44.73], [0.07, 6.07, 44.73], [-1.45, 11.39, 44.6], [-3.35, 5.99, 44.6], [3.64, 9.17, 44.6], [1.74, 3.77, 44.6], [3.8, 3.92, 43.85], [-3.51, 3.92, 43.85], [-0.1, 4.16, 43.51], [4.04, 7.34, 43.51], [0.39, 10.99, 43.51], [-3.75, 7.82, 43.51], [0.15, 7.58, 43.17], [0.15, 0.27, 43.17], [-1.91, 7.42, 42.42], [-0.01, 12.82, 42.42], [0.3, 2.33, 42.42], [2.2, 7.73, 42.42], [2.3, 11.15, 42.29], [-2.0, 4.01, 42.29], [-3.58, 9.72, 42.29], [3.87, 5.44, 42.29], [5.55, 7.73, 41.95], [-0.0, 9.49, 41.95], [-5.26, 7.42, 41.95], [0.3, 5.66, 41.95], [1.97, 2.1, 40.97], [5.63, 5.75, 40.97], [1.97, 9.41, 40.97], [-1.68, 5.75, 40.97], [2.21, 6.0, 40.97], [1.74, 12.81, 40.97], [-1.92, 9.16, 40.97], [-1.45, 2.34, 40.97], [-1.6, 11.08, 40.0], [3.95, 9.32, 40.0], [1.89, 4.08, 40.0], [-3.66, 5.84, 40.0], [1.65, 7.66, 39.66], [-1.36, 7.49, 39.66], [0.22, 1.78, 39.66], [0.07, 13.37, 39.66], [-1.45, 4.08, 39.53], [3.96, 5.99, 39.53], [-3.67, 9.17, 39.53], [1.74, 11.08, 39.53], [-3.51, 3.92, 38.82], [3.79, 3.92, 38.75], [-0.08, 11.44, 38.42], [-3.26, 7.35, 38.41], [0.37, 3.71, 38.41], [3.54, 7.8, 38.4], [0.14, 0.28, 38.02], [0.14, 7.58, 38.08], [5.39, 7.46, 37.13], [-0.05, 5.53, 37.31], [0.34, 9.62, 37.31], [-5.1, 7.7, 37.15], [2.26, 3.85, 37.2], [-1.97, 11.3, 37.2], [3.65, 9.75, 37.25], [-3.36, 5.4, 37.28], [-1.78, 7.79, 36.87], [0.0, 2.18, 36.84], [2.06, 7.37, 36.87], [0.28, 12.98, 36.86], [2.0, 9.24, 35.72], [-1.72, 5.89, 35.72], [2.04, 2.22, 35.9], [5.56, 5.62, 35.91], [-4.99, 5.76, 36.0], [1.63, 5.54, 35.78], [-2.04, 2.08, 35.94], [-1.38, 9.61, 35.79], [-1.56, 3.87, 34.89], [-3.36, 9.65, 35.03], [1.83, 11.3, 34.91], [3.64, 5.56, 35.09], [0.24, 9.1, 34.47], [0.01, 6.06, 34.46], [-1.32, 11.48, 34.32], [-3.51, 5.92, 34.56], [3.76, 9.25, 34.5], [1.58, 3.68, 34.35], [3.76, 3.99, 33.75], [-3.52, 3.94, 33.55], [-0.19, 4.34, 33.29], [0.52, 10.8, 33.37], [2.18, 10.93, 32.1], [-1.85, 3.69, 32.1]], "relaxed_positions_A": [[1.35, 5.03, 6.65], [-1.37, 9.6, 6.64], [-0.01, 3.66, 8.03], [-0.0, 0.02, 8.56], [3.65, 3.67, 8.56], [-3.65, 7.32, 9.41], [-5.09, 8.74, 10.65], [5.09, 5.88, 10.64], [1.41, 5.07, 10.81], [-1.42, 9.54, 10.81], [0.0, 3.65, 12.12], [0.0, 0.0, 12.84], [3.65, 3.65, 12.84], [-3.65, 7.31, 13.56], [-5.05, 8.7, 14.9], [5.05, 5.91, 14.9], [1.4, 5.05, 15.01], [-1.4, 9.56, 15.01], [0.0, 3.65, 16.34], [0.0, 0.0, 17.07], [3.65, 3.65, 17.07], [-3.65, 7.31, 17.79], [-5.05, 8.7, 19.13], [5.05, 5.91, 19.13], [1.4, 5.05, 19.24], [-1.4, 9.56, 19.24], [0.0, 3.65, 20.57], [0.0, 0.0, 21.3], [3.65, 3.65, 21.3], [-3.65, 7.31, 22.02], [-5.05, 8.7, 23.35], [5.05, 5.91, 23.35], [1.4, 5.05, 23.47], [-1.4, 9.56, 23.47], [0.0, 3.65, 24.8], [0.0, 0.0, 25.53], [3.65, 3.65, 25.53], [-3.66, 7.34, 26.15], [-5.11, 8.76, 27.42], [5.14, 5.94, 27.57], [1.39, 5.1, 27.69], [-1.42, 9.55, 27.64], [0.01, 3.75, 29.07], [-7.02, 7.46, 29.9], [3.65, 3.74, 29.61], [-3.73, 7.84, 30.51], [-4.98, 9.21, 32.06], [5.3, 5.68, 31.84], [1.35, 12.34, 6.65], [-1.37, 2.3, 6.64], [-0.01, 10.97, 8.03], [-0.0, 7.33, 8.56], [-3.66, 3.67, 8.56], [3.66, 7.32, 9.41], [2.22, 8.74, 10.65], [-2.22, 5.88, 10.64], [1.41, 12.38, 10.81], [-1.42, 2.24, 10.81], [0.0, 10.96, 12.12], [0.0, 7.31, 12.84], [-3.65, 3.65, 12.84], [3.65, 7.31, 13.56], [2.26, 8.7, 14.9], [-2.26, 5.91, 14.9], [1.4, 12.36, 15.01], [-1.4, 2.26, 15.01], [0.0, 10.96, 16.34], [0.0, 7.31, 17.07], [-3.65, 3.65, 17.07], [3.65, 7.31, 17.79], [2.26, 8.7, 19.13], [-2.26, 5.91, 19.13], [1.4, 12.36, 19.24], [-1.4, 2.26, 19.24], [0.0, 10.96, 20.57], [0.0, 7.31, 21.3], [-3.65, 3.65, 21.3], [3.65, 7.31, 22.02], [2.26, 8.7, 23.35], [-2.26, 5.91, 23.35], [1.4, 12.36, 23.47], [-1.4, 2.26, 23.47], [0.0, 10.96, 24.8], [0.0, 7.31, 25.53], [-3.65, 3.65, 25.53], [3.66, 7.29, 26.27], [2.26, 8.66, 27.62], [-2.34, 5.92, 27.52], [1.45, 12.33, 27.97], [-1.36, 2.21, 27.88], [-0.04, 10.85, 29.07], [-0.22, 7.24, 29.7], [3.65, 10.7, 30.15], [3.53, 6.82, 30.67], [1.76, 6.53, 32.25], [-2.53, 6.01, 31.53], [-5.43, 7.63, 54.74], [5.7, 7.5, 54.73], [4.17, 7.21, 53.5], [-3.9, 7.92, 53.5], [0.14, 7.57, 53.11], [0.14, 0.26, 53.62], [-1.98, 7.21, 52.75], [0.1, 12.9, 52.47], [0.17, 2.23, 52.47], [2.26, 7.92, 52.75], [-3.59, 9.7, 52.46], [3.87, 5.43, 52.46], [5.43, 7.62, 51.9], [-0.03, 9.22, 51.94], [-5.16, 7.5, 51.9], [0.31, 5.91, 51.95], [1.92, 2.23, 51.24], [-1.65, 12.9, 51.24], [1.91, 9.28, 51.04], [-1.63, 5.85, 51.04], [2.29, 5.91, 51.13], [-5.73, 5.71, 51.01], [-2.02, 9.22, 51.13], [-1.31, 2.11, 51.02], [-1.59, 11.01, 50.07], [3.92, 9.34, 50.12], [1.87, 4.12, 50.07], [-3.64, 5.79, 50.12], [1.67, 7.64, 49.78], [-1.39, 7.49, 49.78], [0.28, 1.75, 49.69], [-0.01, 13.38, 49.69], [-1.44, 4.04, 49.81], [3.97, 5.94, 49.62], [-3.69, 9.18, 49.62], [1.72, 11.08, 49.81], [-3.51, 3.91, 48.93], [3.79, 3.91, 48.86], [-0.11, 11.45, 48.54], [-3.3, 7.34, 48.55], [0.39, 3.67, 48.54], [3.58, 7.78, 48.55], [0.14, 0.25, 48.15], [0.14, 7.56, 48.19], [5.39, 7.41, 47.43], [-0.02, 5.5, 47.42], [0.3, 9.62, 47.42], [-5.11, 7.72, 47.43], [2.29, 3.82, 47.3], [-2.01, 11.3, 47.3], [3.72, 9.7, 47.29], [-3.44, 5.42, 47.3], [-1.76, 7.72, 46.96], [-0.01, 2.17, 46.96], [2.05, 7.41, 46.96], [0.29, 12.95, 46.96], [1.97, 9.39, 45.98], [-1.69, 5.73, 45.98], [1.97, 2.08, 45.98], [5.62, 5.73, 45.98], [-5.11, 5.98, 45.98], [1.73, 5.49, 45.98], [5.39, 9.14, 45.98], [-1.45, 9.63, 45.98], [-1.61, 3.75, 45.0], [-3.36, 9.3, 45.0], [1.89, 11.37, 45.0], [3.65, 5.82, 45.0], [-5.67, 7.65, 44.66], [5.94, 7.47, 44.66], [0.21, 9.07, 44.66], [0.07, 6.05, 44.66], [-1.46, 11.37, 44.53], [-3.36, 5.97, 44.54], [3.64, 9.15, 44.54], [1.74, 3.75, 44.53], [3.79, 3.91, 43.78], [-3.51, 3.91, 43.79], [-0.1, 4.15, 43.45], [4.04, 7.32, 43.44], [0.38, 10.98, 43.45], [-3.76, 7.8, 43.44], [0.14, 7.56, 43.11], [0.14, 0.25, 43.1], [-1.92, 7.41, 42.36], [-0.02, 12.81, 42.35], [0.3, 2.32, 42.35], [2.2, 7.72, 42.36], [2.29, 11.13, 42.23], [-2.01, 3.99, 42.23], [-3.59, 9.7, 42.22], [3.87, 5.42, 42.22], [5.55, 7.72, 41.89], [-0.01, 9.48, 41.89], [-5.26, 7.41, 41.89], [0.29, 5.64, 41.89], [1.97, 2.08, 40.91], [5.62, 5.73, 40.91], [1.97, 9.39, 40.91], [-1.69, 5.73, 40.91], [2.2, 5.98, 40.91], [1.73, 12.8, 40.91], [-1.92, 9.14, 40.91], [-1.45, 2.33, 40.91], [-1.61, 11.06, 39.93], [3.94, 9.3, 39.93], [1.89, 4.06, 39.93], [-3.66, 5.82, 39.93], [1.64, 7.65, 39.59], [-1.36, 7.47, 39.59], [0.21, 1.77, 39.59], [0.07, 13.36, 39.59], [-1.46, 4.06, 39.46], [3.95, 5.97, 39.46], [-3.67, 9.15, 39.46], [1.74, 11.06, 39.46], [-3.51, 3.9, 38.77], [3.79, 3.91, 38.72], [-0.08, 11.43, 38.37], [-3.25, 7.33, 38.36], [0.36, 3.68, 38.37], [3.53, 7.79, 38.36], [0.14, 0.26, 37.97], [0.14, 7.56, 38.03], [5.39, 7.45, 37.1], [-0.04, 5.52, 37.28], [0.32, 9.61, 37.28], [-5.1, 7.68, 37.11], [2.25, 3.84, 37.18], [-1.97, 11.28, 37.19], [3.65, 9.73, 37.23], [-3.37, 5.4, 37.25], [-1.77, 7.75, 36.83], [0.01, 2.15, 36.8], [2.04, 7.37, 36.84], [0.27, 12.97, 36.81], [1.99, 9.25, 35.73], [-1.71, 5.85, 35.73], [2.05, 2.22, 35.9], [5.55, 5.59, 35.91], [-4.97, 5.77, 35.97], [1.64, 5.53, 35.79], [-2.06, 2.05, 35.93], [-1.39, 9.6, 35.79], [-1.56, 3.83, 34.89], [-3.36, 9.65, 35.04], [1.85, 11.3, 34.92], [3.64, 5.52, 35.1], [0.24, 9.13, 34.47], [0.01, 5.99, 34.47], [-1.34, 11.46, 34.34], [-3.48, 5.86, 34.56], [3.74, 9.25, 34.52], [1.59, 3.67, 34.36], [3.76, 3.97, 33.77], [-3.51, 3.9, 33.58], [-0.19, 4.29, 33.33], [0.52, 10.83, 33.41], [2.18, 10.94, 32.14], [-1.86, 3.7, 32.13]], "largest_force_eV_per_A": 0.014}, "notes_on_the_results": {"known_limit": "Where our DFT code holds a lanthanide's 4f shell in the core, it uses pslibrary's PAW files with an added f projector. That projector was set by agreement with VASP, so a repeat in VASP isn't wholly independent. ", "warnings": ["BaSe₃'s bare levels, and so the dipole, are those of its partly filled plane, and may be far from a real surface's. So may the line-up, where the crystals hardly bond.", "Alone, the slab of Lu₂O₃ has states deep in its gap, as a face that isn't fully reconstructed does. Its bare levels, the dipole and the work may therefore be far from a real surface's, and so may the line-up where the crystals hardly bond.", "The joined cell has rearranged, moving an atom of Se in BaSe₃ by 2.3 Å, and another search could end elsewhere."]}, "run_times": ["structure search with the learned potential PET-MAD and D3 (256 atoms): 1,048 s on 16 vCPUs (AMD EPYC).", "r²SCAN+rVV10 potentials and edges of a bulk crystal in our DFT code (8 atoms): 6 s on 16 vCPUs (AMD EPYC).", "HSE06 band edges of a bulk crystal in our DFT code (8 atoms): 23 s on 16 vCPUs (AMD EPYC).", "r²SCAN+rVV10 potentials and edges of a bulk crystal in our DFT code (40 atoms): 13 s on 16 vCPUs (AMD EPYC).", "HSE06 band edges of a bulk crystal in our DFT code (40 atoms): 102 s on 60 vCPUs (AMD EPYC).", "r²SCAN+rVV10 relaxation of a slab in our DFT code, 4 runs (256 atoms): 4,167 to 12,971 s each on 60 vCPUs (Intel Xeon).", "r²SCAN+rVV10 single point of a slab in our DFT code, 2 runs (256 atoms): 981 to 3,983 s each on 60 vCPUs (Intel Xeon).", "r²SCAN+rVV10 relaxation of a slab in our DFT code (96 atoms): 136 s on 16 vCPUs (Intel Xeon).", "r²SCAN+rVV10 single point of a slab in our DFT code (96 atoms): 55 s on 16 vCPUs (AMD EPYC).", "r²SCAN+rVV10 relaxation of a slab in our DFT code, 2 runs (160 atoms): 562 to 1,103 s each on 16 vCPUs (AMD EPYC).", "r²SCAN+rVV10 single point of a slab in our DFT code, 2 runs (160 atoms): 352 to 444 s each on 16 vCPUs (Intel Xeon)."]}